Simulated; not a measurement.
{"series": "The coherent twin boundary on (1 1 1) in L1₂ Al3Sc, by normal strain", "what_changes": "the normal strain", "about": "These values are gathered from the members' own records, and the series may have further members that aren't given here. A pair of members is compared in the methods that have both. The methods disagree on it if two put it in opposite orders, each by more than any stated margin, and it's otherwise too close to tell if one is within that margin. Signs are counted likewise. A percentage is null where the mean size is within the margin. Agreement between methods doesn't show that they're right.", "quantities": [{"quantity": "the fault's energy, in mJ/m²", "methods_and_checks": [{"for": ["−3% of normal strain", "+3% of normal strain"], "about": "r²SCAN relaxed a member in the DFT code, with plane waves and PAW, and any other functional is a single point on that structure, scaled to its own volume but for HSE06 and TASK. The strain lies along the normal, with the plane's lattice held, and the crystal free to shear. Every functional's energy is at r²SCAN's constant normal stress, and counts the work done against that, which is most of the strain's effect, so their agreement on it says little. Boundaries of this sort haven't been checked against measurements. The effect of strain or of carriers hasn't been checked against measurements."}, {"for": ["none"], "about": "r²SCAN relaxed a member in the DFT code, with plane waves and PAW, and any other functional is a single point on that structure, scaled to its own volume but for HSE06 and TASK. Boundaries of this sort haven't been checked against measurements."}], "members": [{"member": "−3% of normal strain", "r2SCAN": 36.4, "PBEsol": 50.8, "RPBE": 31.2, "LDA": 62.1}, {"member": "none", "r2SCAN": 72.7, "PBEsol": 80.2, "RPBE": 64.5, "LDA": 90.4}, {"member": "+3% of normal strain", "r2SCAN": 96.3, "PBEsol": 98.1, "RPBE": 84.2, "LDA": 108.0}], "agreement": {"margin": 2.0, "all methods": {"on_each_member's_sign": {"agree": 3, "disagree": 0}, "on_each_pair's_order": {"agree": 3, "disagree": 0}}, "PBEsol against r2SCAN": {"on_each_member's_sign": {"agree": 3, "disagree": 0}, "on_each_pair's_order": {"agree": 3, "disagree": 0}, "mean_difference": 7.9, "mean_absolute_difference_as_percent_of_the_mean_size": 11.5, "mean_absolute_difference_in_changes_between_members_as_percent_of_their_mean_size": 21.0}, "RPBE against r2SCAN": {"on_each_member's_sign": {"agree": 3, "disagree": 0}, "on_each_pair's_order": {"agree": 3, "disagree": 0}, "mean_difference": -8.5, "mean_absolute_difference_as_percent_of_the_mean_size": 12.4, "mean_absolute_difference_in_changes_between_members_as_percent_of_their_mean_size": 11.5}, "LDA against r2SCAN": {"on_each_member's_sign": {"agree": 3, "disagree": 0}, "on_each_pair's_order": {"agree": 3, "disagree": 0}, "mean_difference": 18.4, "mean_absolute_difference_as_percent_of_the_mean_size": 26.8, "mean_absolute_difference_in_changes_between_members_as_percent_of_their_mean_size": 23.4}}}]}